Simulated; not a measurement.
{"subject": "a clean grain boundary", "material": "TiN (rock salt)", "boundary": "Σ13 (510)[001] symmetric tilt boundary", "method": "Plane-wave PAW DFT in our DFT code, at 0 K, without vibrations or spin–orbit coupling. The cell is a periodic bicrystal of 116 atoms, with two equivalent boundaries about 13 Å apart. r²SCAN relaxed its atoms (to 0.01 eV/Å, from a shaken start in place of the program's test for saddles) and its third vector, with the other two held at r²SCAN's bulk lattice. The boundary's energy is the bicrystal's excess over the perfect crystal, on the same k-points in the plane. The work of separation is the energy to part one boundary into two faces in the same repeat, so it has no plastic work and no larger reconstruction. The faces are as the cut leaves them, and may keep part of the boundary. r²SCAN relaxed the faces on a coarser mesh, and their energy is on the bicrystal's. The values in PBEsol and RPBE are single points on r²SCAN's structures, scaled evenly to each method's own bulk volume. The bicrystal's mesh has 72 k-points, a Gaussian smearing of 0.15 eV is extrapolated to none, and the smooth cutoff's middle is 510 eV in r²SCAN, 480 eV in PBEsol and 480 eV in RPBE. The search for lower electronic states was on for these energies.", "search": "Potentials only proposed the structures. 475 trials, many with annealing, varied the grains' slide and the boundary's number of atoms, in repeats of up to 2 coincidence cells, at the crystal's own composition. Most ran on the learned potential NEP89, and the learned potential PET-MAD ranked the best. The first two searches, which were independent, ended on the same energy. r²SCAN relaxed 4 candidates, and this is the lowest that ended soundly, or the simplest within 0.003 J/m² plus 0.7% of it. The cut is the weakest that the potential found among 75 flat and wavy ones.", "lab_check": "Our energies of conducting compounds' boundaries have no lab check, as we found no usable measurement.", "our_tests": "These are of samples from all our crystals. Of 62 boundaries searched again, about three times as long and from other seeds, 4 fell by 3 to 5% in energy and no other by over 1%. In 30, grains 1.7 times as thick changed the energy by 1.3% on average (at most 6.5%), and the excess volume by 0.03 Å (10% of its mean). Relaxing 13 again, with no symmetry and the program's own tolerances and test for saddles, left 12 within 0.5%, while one grain of the other transformed. On six, VASP's r²SCAN was within 3% of our DFT code's in the work of separation, and in the energy within 4%, or 0.003 J/m² for a twin of 0.02.", "doubts": ["Its work of separation is an upper bound, as a larger repeat or a further search may find a weaker cut."], "geometry": {"relation": "The upper grain is the lower one turned by 180° about the boundary's normal.", "disorientation_deg": 22.6, "lower_grain's_directions": {"x": "[001]", "y": "[1-50]"}, "r²SCAN_lattice_constants_A": [4.232, 4.232, 4.232], "in_series": ["symmetric tilt about [001], at 22.6° (the tilt angle, which is 0° on (100))"]}, "boundary_energy_J_m2": {"r²SCAN": 2.165, "PBEsol": 2.249, "RPBE": 1.634}, "work_of_separation_J_m2": {"r²SCAN": 1.44, "PBEsol": 1.43, "RPBE": 0.94}, "agreement": "The methods agree on the sign of the boundary's energy, and span 28% of r²SCAN's value. The methods agree on the sign of the work of separation, and span 35% of r²SCAN's value.", "r²SCAN_form": {"about": "A bond joins unlike atoms within 2.64 Å, so any between like atoms go uncounted. An atom is disturbed if its nearest shells, of twelve or more atoms, lie, as a root mean square, over a tenth of the shortest bond from their places in either grain. A hole's radius is the distance from its middle to the nearest nucleus. Counts are for one boundary.", "excess_volume_A3_per_A2": 1.24, "repeat_in_coincidence_cells": 1, "repeat's_area_A2": 45.7, "the_boundary's_plane_is": "a glide plane", "disturbed_atoms_per_nm2": 52.6, "net_bonds_missing_per_nm2": 17.5, "bonds_cut_in_separation_per_nm2": 8.8, "shortest_distances_A": {"bicrystal": {"N–N": 2.83, "N–Ti": 1.93, "Ti–Ti": 2.8}, "bulk": {"N–N": 2.99, "N–Ti": 2.12, "Ti–Ti": 2.99}}, "roomiest_hole's_radius_A": {"bicrystal": 2.83, "bulk": 1.83}}, "r²SCAN_sites": {"about": "The 12 most disturbed of the boundary's unlike sites, and then the bulk's.", "columns": ["element", "height_over_the_boundary_A", "in_each_repeat", "bonds", "shortest_bond_A", "mean_bond_A", "voronoi_volume_A3", "bader_charge_e"], "rows": [["Ti", 2.19, 2, 5, 1.99, 2.08, 12.7, 1.85], ["Ti", 0.97, 2, 5, 1.93, 2.04, 11.3, 1.79], ["N", 2.01, 2, 5, 2.04, 2.11, 15.2, -1.78], ["N", 0.96, 2, 5, 1.93, 2.06, 12.1, -1.72], ["Ti", 2.61, 2, 5, 1.99, 2.09, 13.0, 1.77], ["N", 2.49, 2, 5, 2.06, 2.1, 14.3, -1.76], ["Ti", 1.74, 2, 5, 2.01, 2.09, 11.4, 1.84], ["N", 1.57, 2, 5, 2.06, 2.12, 12.8, -1.79], ["Ti", 1.25, 2, 6, 2.06, 2.16, 10.0, 1.84], ["Ti", 2.87, 2, 6, 1.99, 2.11, 9.4, 1.89], ["N", 1.12, 2, 6, 1.99, 2.17, 10.3, -1.81], ["N", 2.92, 2, 6, 2.05, 2.11, 9.5, -1.88], ["Ti", "bulk", null, 6, 2.12, 2.12, 9.5, 1.83], ["N", "bulk", null, 6, 2.12, 2.12, 9.5, -1.83]]}, "r²SCAN_other_forms": [{"repeat_in_coincidence_cells": 1, "boundary_energy_J_m2": 2.391, "excess_volume_A3_per_A2": 0.84}, {"repeat_in_coincidence_cells": 1, "boundary_energy_J_m2": 2.41, "excess_volume_A3_per_A2": 0.71}], "r²SCAN_structure": {"about": "The relaxed bicrystal, in Cartesian Å. One boundary lies at z = 13.27, and the other at about 0.", "cell": [[4.232, 0.0, 0.0], [0.0, 10.79, 0.0], [0.0, 0.0, 26.55]], "atoms": ["N 1.06 7.42 0.96", "Ti 3.17 7.29 0.97", "N 3.17 5.31 1.12", "Ti 1.06 5.28 1.25", "N 1.06 3.24 1.57", "Ti 3.17 3.27 1.74", "N 3.17 1.22 2.01", "Ti 1.06 1.25 2.19", "N 1.06 10.00 2.49", "Ti 3.17 10.06 2.61", "Ti 1.06 7.97 2.87", "N 3.17 7.92 2.92", "N 1.06 5.80 3.28", "Ti 3.17 5.80 3.34", "N 3.17 3.72 3.70", "Ti 1.06 3.74 3.73", "N 1.06 1.65 4.13", "Ti 3.17 1.68 4.16", "N 3.17 10.38 4.57", "Ti 1.06 10.36 4.60", "Ti 3.17 8.29 4.96", "N 1.06 8.31 5.00", "Ti 1.06 6.22 5.36", "N 3.17 6.23 5.41", "Ti 3.17 4.14 5.77", "N 1.06 4.16 5.82", "Ti 1.06 2.08 6.19", "N 3.17 2.08 6.23", "N 1.06 0.00 6.64", "Ti 3.17 0.00 6.64", "N 3.17 8.71 7.04", "Ti 1.06 8.71 7.09", "N 1.06 6.63 7.46", "Ti 3.17 6.65 7.51", "N 3.17 4.56 7.87", "Ti 1.06 4.57 7.92", "N 1.06 2.48 8.28", "Ti 3.17 2.50 8.32", "Ti 1.06 0.43 8.67", "N 3.17 0.41 8.70", "Ti 3.17 9.11 9.11", "N 1.06 9.14 9.14", "Ti 1.06 7.05 9.54", "N 3.17 7.07 9.58", "Ti 3.17 4.99 9.94", "N 1.06 4.99 9.99", "N 3.17 2.87 10.35", "Ti 1.06 2.82 10.40", "Ti 3.17 0.73 10.67", "N 1.06 0.79 10.78", "Ti 1.06 9.54 11.09", "N 3.17 9.57 11.26", "Ti 3.17 7.52 11.54", "N 1.06 7.55 11.71", "Ti 1.06 5.51 12.02", "N 3.17 5.48 12.15", "Ti 3.17 3.50 12.31", "N 1.06 3.37 12.31", "N 3.17 3.37 14.24", "Ti 1.06 3.50 14.24", "N 1.06 5.48 14.40", "Ti 3.17 5.51 14.53", "N 3.17 7.55 14.84", "Ti 1.06 7.52 15.01", "N 1.06 9.57 15.29", "Ti 3.17 9.54 15.46", "N 3.17 0.79 15.77", "Ti 1.06 0.73 15.88", "Ti 3.17 2.82 16.15", "N 1.06 2.87 16.20", "N 3.17 4.99 16.56", "Ti 1.06 4.99 16.61", "N 1.06 7.07 16.97", "Ti 3.17 7.05 17.01", "N 3.17 9.14 17.41", "Ti 1.06 9.11 17.44", "N 1.06 0.41 17.85", "Ti 3.17 0.43 17.88", "Ti 1.06 2.50 18.23", "N 3.17 2.48 18.27", "Ti 3.17 4.57 18.63", "N 1.06 4.56 18.68", "Ti 1.06 6.65 19.04", "N 3.17 6.63 19.09", "Ti 3.17 8.71 19.46", "N 1.06 8.71 19.51", "N 3.17 0.00 19.91", "Ti 1.06 0.00 19.91", "N 1.06 2.08 20.32", "Ti 3.17 2.08 20.36", "N 3.17 4.16 20.73", "Ti 1.06 4.14 20.78", "N 1.06 6.23 21.14", "Ti 3.17 6.22 21.19", "N 3.17 8.31 21.55", "Ti 1.06 8.29 21.59", "Ti 3.17 10.36 21.95", "N 1.06 10.38 21.97", "Ti 1.06 1.68 22.39", "N 3.17 1.65 22.42", "Ti 3.17 3.74 22.82", "N 1.06 3.72 22.85", "Ti 1.06 5.80 23.21", "N 3.17 5.80 23.26", "N 1.06 7.92 23.63", "Ti 3.17 7.97 23.68", "Ti 1.06 10.06 23.94", "N 3.17 10.00 24.06", "Ti 3.17 1.25 24.36", "N 1.06 1.22 24.53", "Ti 1.06 3.27 24.81", "N 3.17 3.24 24.98", "Ti 3.17 5.28 25.30", "N 1.06 5.31 25.43", "Ti 1.06 7.29 25.58", "N 3.17 7.42 25.59"]}, "run_times": ["search for the boundary's low forms, on the learned potential NEP89 (in LAMMPS) and the learned potential PET-MAD, 2 runs: 432 to 526 s each on 16 vCPUs (AMD EPYC, Intel Xeon).", "r²SCAN relaxation of the bulk, in our DFT code (2 atoms): 16 s on 16 vCPUs (AMD EPYC).", "r²SCAN relaxation of one form of the boundary, with single points of it and of the perfect crystal, in our DFT code, 3 runs (116 atoms): 277 to 354 s each on 16 vCPUs (AMD EPYC).", "r²SCAN relaxation of one form of the boundary, with single points of it and of the perfect crystal, in our DFT code (228 atoms): 637 s on 32 vCPUs (AMD EPYC).", "choice of the supercell (232 atoms): 1 s on 16 vCPUs (AMD EPYC).", "r²SCAN relaxation of the boundary's supercell, in our DFT code, 2 runs (232 atoms): 49 to 130 s each on 32 vCPUs (AMD EPYC).", "search for the weakest cut, on the learned potential PET-MAD (116 atoms): 83 s on 16 vCPUs (AMD EPYC).", "r²SCAN relaxation and single point of the cleaved cell, in our DFT code (116 atoms): 490 s on 32 vCPUs (AMD EPYC).", "r²SCAN single points of the bicrystal and the perfect crystal, in our DFT code, 3 runs (116 atoms): 309 to 598 s each on 32 vCPUs (AMD EPYC).", "PBEsol relaxation of the bulk, in our DFT code (2 atoms): 14 s on 16 vCPUs (AMD EPYC).", "PBEsol single points of the bicrystal and the perfect crystal, in our DFT code (116 atoms): 249 s on 16 vCPUs (AMD EPYC).", "PBEsol single point of the cleaved cell, in our DFT code (116 atoms): 236 s on 32 vCPUs (AMD EPYC).", "RPBE relaxation of the bulk, in our DFT code (2 atoms): 17 s on 16 vCPUs (AMD EPYC).", "RPBE single points of the bicrystal and the perfect crystal, in our DFT code (116 atoms): 291 s on 16 vCPUs (AMD EPYC).", "RPBE single point of the cleaved cell, in our DFT code (116 atoms): 270 s on 32 vCPUs (AMD EPYC)."]}